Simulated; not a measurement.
{"series": "Single impacts of Xe at 25 eV on bare faces of the class: metal, along the normal, aimed at a point 0.1 Å from the highest atom of the first element in the host's formula", "what_changes": "the material or face, and with it the cell", "about": "These values are gathered from the members' own records, and the series may have further members that aren't given here. A pair of members is compared in the methods that have both. The methods disagree on it if two put it in opposite orders, each by more than any stated margin, and it's otherwise too close to tell if one is within that margin. Signs are counted likewise. A percentage is null where the mean size is within the margin. Agreement between methods doesn't show that they're right.", "quantities": [{"quantity": "the share of its energy that the projectile takes away, in %", "methods_and_checks": ["Each value is from one trajectory of a neutral atom into a slab at rest, by Born–Oppenheimer dynamics in VASP in the functional that is named. In r²SCAN this method passed our check against measured scattering and trapping of noble gases on Pt and W, which doesn't test damage or sputtering. The periodic cells are small, which can change what leaves and the damage. Such cells were tested against much larger ones with Ar, on a learned potential. Where either cell lost an atom off its top, both lost as many in about 70%. The counts of broken bonds differed by 28% of their mean. Bonds are judged by distance."], "members": [{"member": "bare Cu(111)", "note": "In r²SCAN: The Xe is reflected, and keeps 1.88 eV (7.5% of its energy). Nothing else leaves within 616 fs. No bond is left broken or new.", "r²SCAN": 7.5}, {"member": "bare Mo(110)", "note": "In r²SCAN: The Xe is reflected, and keeps 4.71 eV (18.8% of its energy). Nothing else leaves within 565 fs. No bond is left broken or new. Its own record lists a doubt.", "r²SCAN": 18.8}, {"member": "bare W(110)", "note": "In r²SCAN: The Xe is reflected, and keeps 2.55 eV (10.2% of its energy). Nothing else leaves within 417 fs. No bond is left broken or new.", "r²SCAN": 10.2}]}, {"quantity": "the projectile's greatest depth beneath the host's highest atom, in Å", "methods_and_checks": ["Each value is from one trajectory of a neutral atom into a slab at rest, by Born–Oppenheimer dynamics in VASP in the functional that is named. In r²SCAN this method passed our check against measured scattering and trapping of noble gases on Pt and W, which doesn't test damage or sputtering."], "members": [{"member": "bare Cu(111)", "r²SCAN": -0.64}, {"member": "bare Mo(110)", "note": "Its own record lists a doubt.", "r²SCAN": -1.34}, {"member": "bare W(110)", "r²SCAN": -1.62}]}, {"quantity": "the greatest kinetic energy of any of the slab's atoms, in eV", "methods_and_checks": ["Each value is from one trajectory of a neutral atom into a slab at rest, by Born–Oppenheimer dynamics in VASP in the functional that is named. In r²SCAN this method passed our check against measured scattering and trapping of noble gases on Pt and W, which doesn't test damage or sputtering."], "members": [{"member": "bare Cu(111)", "r²SCAN": 14.18}, {"member": "bare Mo(110)", "note": "Its own record lists a doubt.", "r²SCAN": 16.54}, {"member": "bare W(110)", "r²SCAN": 16.95}]}, {"quantity": "the potential energy at the step with the greatest force on the projectile, in eV", "methods_and_checks": ["Single points in VASP on structures from one r²SCAN trajectory for each member, counted from the slab at rest and the projectile far away. All the methods share those structures, and what an impact leaves is partly chance, so their agreement doesn't make a jump between members a trend. No such energy has been checked against a measurement."], "members": [{"member": "bare Cu(111)", "r²SCAN": 9.54, "r²SCAN+rVV10": 9.22, "PBEsol": 8.92, "RPBE": 10.57}, {"member": "bare Mo(110)", "note": "Its own record lists a doubt.", "r²SCAN": 12.04, "r²SCAN+rVV10": 11.71, "PBEsol": 11.03, "RPBE": 12.59}, {"member": "bare W(110)", "r²SCAN": 16.15, "r²SCAN+rVV10": 15.8, "PBEsol": 15.08, "RPBE": 16.8}], "agreement": {"margin": 0.2, "all methods": {"on_each_member's_sign": {"agree": 3, "disagree": 0}, "on_each_pair's_order": {"agree": 3, "disagree": 0}}, "r²SCAN+rVV10 against r²SCAN": {"on_each_member's_sign": {"agree": 3, "disagree": 0}, "on_each_pair's_order": {"agree": 3, "disagree": 0}, "mean_difference": -0.333, "mean_absolute_difference_as_percent_of_the_mean_size": 2.7, "mean_absolute_difference_in_changes_between_members_as_percent_of_their_mean_size": 0.5}, "PBEsol against r²SCAN": {"on_each_member's_sign": {"agree": 3, "disagree": 0}, "on_each_pair's_order": {"agree": 3, "disagree": 0}, "mean_difference": -0.9, "mean_absolute_difference_as_percent_of_the_mean_size": 7.2, "mean_absolute_difference_in_changes_between_members_as_percent_of_their_mean_size": 6.8}, "RPBE against r²SCAN": {"on_each_member's_sign": {"agree": 3, "disagree": 0}, "on_each_pair's_order": {"agree": 3, "disagree": 0}, "mean_difference": 0.743, "mean_absolute_difference_as_percent_of_the_mean_size": 5.9, "mean_absolute_difference_in_changes_between_members_as_percent_of_their_mean_size": 7.3}}}]}